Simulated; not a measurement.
{"material": "F-43m SiGe(110) on Cc Cu₂GeSe₃(010)", "family": "junctions of semiconductors and insulators", "design": {"substrate": "Cu2GeSe3", "film": "SiGe", "fit": 1}, "method": "One abrupt interface between two stoichiometric slabs in vacuum, at 0 K, with the film strained to the substrate. Each crystal was relaxed beforehand in r²SCAN+rVV10 in VASP. The learned potential PET-MAD ranked its faces and endings, and with D3 chose the arrangement, and but for a ferromagnet set the film's thinning and inner displacements and each slab's far face, which DFT holds as they are. r²SCAN+rVV10 in our DFT code (PAW, 480 eV, dipole correction) relaxed up to 6 Å on each side of the interface, and the same atoms of each slab alone, for up to three pairs of endings. The values are those of the pair with the highest work of separation less what its two cuts cost in the potential. Band edges are those of the unstrained bulk crystals in HSE06, plus any spin–orbit shift from r²SCAN in VASP, lined up by the atoms' potentials in each slab's middle, and followed to the interface along any field there.", "check_against_measurements": {"summary": "The valence offsets were compared with published measurements on 103 pairs, whatever face was measured, and the conduction offsets on 40, many of them derived from measured gaps. They were 0.91 and 0.93 eV off (root mean square). Half of the valence offsets were within 0.38 eV, but 19 missed by over 1 eV, and the worst by 3.9 eV. Sorted afterwards, those with a face that is said to be made neutral by a partly filled plane, or with a warning of a field, did no better than predicting no change, and those with a gap of over 6 eV were about 1.2 eV off. The work and the dipole are unchecked. About a fifth of the library was added after this comparison: most of its magnets, ordered alloys and semimetals, every crystal of over 24 atoms, and those with Pr, Nd or a noble gas.", "properties": {"valence offset": {"bar": "missed, with a mean error in a change of 0.92 eV, against a bar of 0.35 and 1.76 for predicting no change", "least_change_taken_as_resolved": "0.95 eV"}, "conduction offset": {"bar": "missed, with a mean error in a change of 0.70 eV, against a bar of 0.35 and 1.42 for predicting no change", "least_change_taken_as_resolved": "0.95 eV"}}}, "known_limit": "Our DFT code often warns that a k-mesh, which is shifted off Γ, lacks the crystal's symmetry. For 107 bulk crystals with that warning, the HSE06 gaps were within 0.1 eV of VASP's. Its effect on the slabs is untested. A slab of diamond, Si, Ge or a Si–Ge alloy has its far face, away from the interface, capped with hydrogen, which the counts of atoms include.", "warnings": ["Nothing tests whether the two crystals would react, or whether this interface could be grown. Other faces, endings or oxygen contents can give very different values."], "caution": "Some of these results are doubtful; see the notes after them.", "substrate": {"formula": "Cu2GeSe3", "space_group": "Cc", "lattice_lengths_A": [6.754, 11.783, 6.797], "face": "(010)", "cells_in_the_ending": 1, "outer_planes_before_relaxing": "CuGeSe₂, Cu₂Se₂ at 1.9 Å", "hse06_gap_eV": 0.48, "spin_orbit_coupling_included": true, "bare_ionisation_energy_eV": 5.32, "bare_electron_affinity_eV": 4.84}, "film": {"formula": "SiGe", "space_group": "F-43m", "lattice_lengths_A": [5.53, 5.53, 5.53], "face": "(110)", "cells_in_the_ending": 1, "outer_planes_before_relaxing": "SiGe, SiGe at 2.0 Å", "hse06_gap_eV": 1.01, "spin_orbit_coupling_included": true, "bare_ionisation_energy_eV": 5.18, "bare_electron_affinity_eV": 4.17}, "fit": "2 cells of SiGe(110) on 1 of Cu₂GeSe₃(010), with [1-12] along [100], in 43.4 Å² and 100 atoms; the film is strained by +0.6% and −0.3% in the plane and +0.1% along its normal", "values": {"valence_offset_eV": 0.08, "conduction_offset_eV": 0.61, "work_of_separation_J_per_m2": 1.99, "shortest_distance_across_A": 2.32, "interface_dipole_eV": -0.06, "alignment": "between types I and II, as the two valence edges are nearly level"}, "standard_errors": {}, "definitions": {"valence_offset_eV": "The film's valence edge less the substrate's.", "conduction_offset_eV": "The film's conduction edge less the substrate's.", "work_of_separation_J_per_m2": "The energy to part the interface into two relaxed slabs, with the film still strained.", "shortest_distance_across_A": "The shortest distance between an atom of the substrate and one of the film.", "interface_dipole_eV": "How far joining raises the film's levels against the substrate's, from where a common vacuum level puts them."}, "search": ["the learned potential PET-MAD, with D3's dispersion, relaxed 32 placings, and has a work of separation of 1.95 J/m² for this one", "Cu₂GeSe₃ ends, before relaxing and in one cell of its face, in CuGeSe₂, Cu₂Se₂ at 1.9 Å", "SiGe ends, before relaxing and in one cell of its face, in SiGe, SiGe at 2.0 Å"], "other_endings": [], "bonding": "shortest distance across 2.32 Å (Ge–Cu, the film's atom first); contacts within 1.17 times their covalent radii and 0.7 Å of both atoms' shortest: Ge–Cu 2.3 per nm² at 2.32 Å, Si–Se 4.6 per nm² at 2.37–2.38 Å, Ge–Ge 2.3 per nm² at 2.47 Å", "structure": {"cell_A": [[6.754, 0.0, 0.0], [2.229, 6.421, 0.0], [0.0, 0.0, 60.48]], "symbols": "Se Se Cu Ge Cu Se Se Cu Ge Cu Se Se Se Se Cu Ge Cu Se Se Cu Ge Cu Se Se Se Se Cu Ge Cu Se Se Cu Ge Cu Se Se Se Se Cu Ge Cu Se Se Cu Ge Cu Se Se Ge Si Ge Si Ge Si Ge Si Ge Si Ge Si Ge Si Ge Si Ge Si Ge Si Ge Si Ge Si H H Ge Si Ge Si Ge Si Ge Si Ge Si Ge Si Ge Si Ge Si Ge Si Ge Si Ge Si Ge Si H H", "substrate_atoms": 48, "positions_from_the_learned_potential_A": [[2.07, 3.98, 7.06], [4.34, 0.84, 6.97], [8.47, 6.19, 7.86], [4.05, 3.0, 7.73], [3.4, 0.12, 9.06], [5.52, 4.11, 9.17], [1.08, 0.87, 9.21], [7.79, 3.29, 9.14], [6.65, 0.15, 11.11], [4.47, 3.2, 11.14], [2.19, 4.08, 11.13], [4.37, 0.82, 11.15], [5.47, 4.04, 13.14], [1.09, 0.86, 13.14], [3.36, 0.0, 13.15], [7.74, 3.35, 13.16], [6.67, 0.03, 15.05], [2.17, 4.08, 15.08], [4.43, 0.86, 15.09], [4.4, 3.24, 15.12], [3.25, 0.14, 17.01], [7.86, 3.21, 17.03], [5.59, 4.07, 17.03], [0.98, 0.83, 17.04], [2.1, 4.04, 19.03], [4.47, 0.86, 19.03], [6.74, 0.0, 19.04], [4.36, 3.35, 19.05], [3.29, 0.03, 20.94], [5.55, 4.08, 20.97], [1.05, 0.86, 20.98], [7.78, 3.24, 21.01], [6.62, 0.14, 22.9], [4.48, 3.21, 22.92], [2.21, 4.07, 22.93], [4.36, 0.83, 22.93], [5.48, 4.03, 24.91], [1.09, 0.86, 24.93], [5.58, 6.41, 24.92], [7.74, 3.35, 24.94], [6.64, 0.03, 26.85], [2.19, 4.08, 26.84], [4.42, 0.86, 26.87], [4.42, 3.23, 26.89], [3.46, 0.16, 28.91], [7.86, 3.3, 28.79], [5.58, 4.1, 28.81], [1.09, 0.88, 28.79], [5.78, 4.26, 52.26], [1.26, 3.43, 52.27], [4.65, 1.04, 50.34], [4.64, 3.44, 50.34], [5.77, 4.25, 48.38], [3.53, 0.23, 48.38], [4.66, 1.03, 46.43], [4.65, 3.44, 46.43], [5.77, 4.24, 44.47], [3.54, 0.22, 44.47], [2.4, 4.24, 42.51], [4.65, 3.44, 42.51], [5.77, 4.24, 40.56], [3.54, 0.22, 40.55], [4.66, 1.03, 38.6], [4.65, 3.44, 38.6], [5.77, 4.24, 36.64], [3.54, 0.22, 36.64], [4.67, 1.03, 34.7], [4.65, 3.44, 34.68], [5.8, 4.23, 32.73], [3.54, 0.21, 32.75], [4.71, 1.05, 30.85], [4.54, 3.46, 30.83], [5.05, 3.75, 53.51], [1.98, 3.93, 53.48], [1.29, 1.05, 52.26], [3.52, 0.22, 52.27], [2.39, 4.25, 50.34], [0.15, 0.23, 50.34], [1.28, 1.04, 48.38], [1.27, 3.44, 48.38], [2.4, 4.24, 46.43], [0.16, 0.22, 46.43], [1.28, 1.03, 44.47], [1.27, 3.44, 44.47], [4.66, 1.03, 42.51], [0.16, 0.22, 42.51], [1.28, 1.03, 40.56], [1.27, 3.44, 40.55], [2.4, 4.24, 38.6], [0.16, 0.22, 38.6], [1.28, 1.03, 36.64], [1.27, 3.44, 36.64], [2.4, 4.24, 34.69], [0.17, 0.22, 34.68], [1.29, 1.05, 32.72], [1.31, 3.45, 32.7], [2.26, 4.13, 30.63], [0.16, 0.09, 30.81], [0.56, 0.54, 53.51], [4.24, 0.72, 53.48]], "relaxed_positions_A": [[2.07, 3.98, 7.06], [4.34, 0.84, 6.97], [8.47, 6.19, 7.86], [4.05, 3.0, 7.73], [3.4, 0.12, 9.06], [5.52, 4.11, 9.17], [1.08, 0.87, 9.21], [7.79, 3.29, 9.14], [6.65, 0.15, 11.11], [4.47, 3.2, 11.14], [2.19, 4.08, 11.13], [4.37, 0.82, 11.15], [5.47, 4.04, 13.14], [1.09, 0.86, 13.14], [3.36, 0.0, 13.15], [7.74, 3.35, 13.16], [6.67, 0.03, 15.05], [2.17, 4.08, 15.08], [4.43, 0.86, 15.09], [4.4, 3.24, 15.12], [3.25, 0.14, 17.01], [7.86, 3.21, 17.03], [5.59, 4.07, 17.03], [0.98, 0.83, 17.04], [2.1, 4.04, 19.03], [4.47, 0.86, 19.03], [6.74, 0.0, 19.04], [4.36, 3.35, 19.05], [3.29, 0.03, 20.94], [5.55, 4.08, 20.97], [1.05, 0.86, 20.98], [7.78, 3.24, 21.01], [6.62, 0.14, 22.9], [4.48, 3.21, 22.92], [2.21, 4.07, 22.93], [4.36, 0.83, 22.93], [5.47, 4.04, 24.91], [1.09, 0.86, 24.93], [5.58, 6.42, 24.92], [7.74, 3.36, 24.94], [6.65, 0.02, 26.85], [2.17, 4.06, 26.85], [4.42, 0.86, 26.88], [4.41, 3.24, 26.89], [3.45, 0.15, 28.91], [7.87, 3.3, 28.83], [5.59, 4.09, 28.8], [1.09, 0.89, 28.78], [5.79, 4.26, 52.26], [1.27, 3.43, 52.28], [4.66, 1.04, 50.34], [4.65, 3.44, 50.34], [5.78, 4.24, 48.39], [3.54, 0.23, 48.39], [4.67, 1.03, 46.43], [4.66, 3.43, 46.43], [5.79, 4.24, 44.48], [3.55, 0.22, 44.48], [2.41, 4.24, 42.52], [4.66, 3.43, 42.52], [5.79, 4.24, 40.56], [3.55, 0.22, 40.56], [4.67, 1.03, 38.6], [4.66, 3.43, 38.6], [5.79, 4.24, 36.65], [3.55, 0.22, 36.65], [4.67, 1.04, 34.7], [4.66, 3.44, 34.69], [5.81, 4.23, 32.73], [3.53, 0.21, 32.76], [4.69, 1.05, 30.84], [4.55, 3.46, 30.83], [5.06, 3.75, 53.52], [1.99, 3.93, 53.49], [1.3, 1.05, 52.26], [3.53, 0.22, 52.28], [2.4, 4.25, 50.34], [0.16, 0.23, 50.34], [1.29, 1.03, 48.39], [1.28, 3.44, 48.39], [2.41, 4.24, 46.43], [0.17, 0.22, 46.43], [1.29, 1.03, 44.48], [1.29, 3.43, 44.48], [4.67, 1.03, 42.52], [0.17, 0.22, 42.52], [1.29, 1.03, 40.56], [1.29, 3.43, 40.56], [2.41, 4.24, 38.6], [0.17, 0.22, 38.6], [1.29, 1.03, 36.65], [1.29, 3.43, 36.65], [2.4, 4.24, 34.7], [0.17, 0.22, 34.68], [1.29, 1.06, 32.72], [1.32, 3.46, 32.72], [2.28, 4.14, 30.65], [0.16, 0.1, 30.82], [0.57, 0.54, 53.52], [4.25, 0.72, 53.49]], "largest_force_eV_per_A": 0.021}, "notes_on_the_results": {"warnings": ["Alone, the slab of SiGe has states deep in its gap, as a face that isn't fully reconstructed does. Its bare levels, the dipole and the work may therefore be far from a real surface's."]}, "run_times": ["structure search with the learned potential PET-MAD and D3 (100 atoms): 153 s on 16 vCPUs (AMD EPYC).", "r²SCAN+rVV10 potentials and edges of a bulk crystal in our DFT code, 2 runs (2 to 12 atoms): 3 to 21 s each on 16 vCPUs (AMD EPYC).", "HSE06 band edges of a bulk crystal in our DFT code, 2 runs (2 to 12 atoms): 4 to 28 s each on 16 vCPUs (AMD EPYC).", "r²SCAN+rVV10 relaxation of a slab in our DFT code, 3 runs (48 to 100 atoms): 75 to 315 s each on 16 vCPUs (AMD EPYC, Intel Xeon).", "r²SCAN+rVV10 single point of a slab in our DFT code, 3 runs (48 to 100 atoms): 35 to 332 s each on 16 vCPUs (AMD EPYC, Intel Xeon)."]}